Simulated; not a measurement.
{"formula": "ZrV4Mn5", "space_group": "P4/mmm", "property": "magnetic ground state among collinear orders", "method": {"name": "r²SCAN", "program": "dft", "known_error": "On metals of V to Ni other than oxides and halides in our tests, it told rightly whether a magnet has a net moment or is an antiferromagnet in 82 of 96, made strong magnets' net moments 14% too large on average, and gave moments to 13 of 22 that have no magnetic order. Its competing phases and elements may have used any of our builds. Put on one zero, their energies agreed within 0.13 meV per atom in nine of ten, but about one magnetic run in fifty ended in another state."}, "notes": ["The moments are spins alone, and a site's is that within a sphere whose radius is about 0.4 of its atom's shortest bond.", "A label such as V1 counts that element's sites, in the structure's order.", "Moments that are too large can reverse the polarisation's sign, as they do in iron.", "In our tests r²SCAN made most magnetic metals' net moments too large, a few by over half. A weak moment can be several times too large, and even a large one may not be real.", "r²SCAN's large moments on V or Mn made several metals' volumes over 5% too large in our tests."], "caution": "Some of these results are doubtful; see the notes after them.", "structure": {"cell": {"a": 3.022, "c": 15.847}, "sites": [["Zr", "1a", 0, 0, 0], ["V", "2g", 0, 0, 0.2165], ["V", "2g", 0, 0, 0.406], ["Mn", "1d", 0.5, 0.5, 0.5], ["Mn", "2h", 0.5, 0.5, 0.1293], ["Mn", "2h", 0.5, 0.5, 0.313]], "relaxed_in": "r²SCAN", "starting_structure": "a guess, made by putting other elements into a known structure and scaling its cell"}, "values": {"magnetic_order": "ferrimagnetic", "kind_of_order_is_decided_in_this_method": true, "net_moment_μB_per_formula_unit": 3.77, "magnetisation_T": 0.3, "site_moments_μB": {"Zr": -0.71, "V1": -2.04, "V2": -2.07, "Mn1": 2.8, "Mn2": 3.15, "Mn3": 2.87}, "spin_polarisation_at_fermi_level_percent": -9, "list_of_orders": [{"order": "the ground state's order (spins opposed in all of the Mn2–V1 pairs at 2.55 Å, none of the Mn2–Mn3 pairs at 2.91 Å, none of the Mn1–Mn3 pairs at 2.96 Å and none of the Mn2–Mn2 pairs at 4.09 Å)", "energy_meV_per_magnetic_atom": 0}, {"order": "spins opposed in all of the Mn2–V1 pairs at 2.55 Å, none of the Mn2–Mn3 pairs at 2.91 Å, none of the Mn1–Mn3 pairs at 2.96 Å and all of the Mn2–Mn2 pairs at 4.09 Å", "energy_meV_per_magnetic_atom": 24}, {"order": "spins opposed in all of the Mn2–V1 pairs at 2.55 Å, none of the Mn2–Mn3 pairs at 2.91 Å, half of the Mn1–Mn3 pairs at 2.96 Å and all of the Mn2–Mn2 pairs at 4.09 Å (2.0 μB on only 3/4 of the V)", "energy_meV_per_magnetic_atom": 104}]}, "ground_state": {"method": "r²SCAN", "program": "dft", "energy_above_hull_meV_per_atom": 17}, "notes_on_the_results": {"notes": ["By their coarse meshes of k-points, the list's energies can be several meV off.", "The polarisation is averaged over about 0.1 eV, and is negative since it favours the minority spin.", "Spins are opposed in all of the Mn2–V1 pairs at 2.54 Å and in all of the Mn3–V2 pairs at 2.60 Å.", "This is the lowest state found from 78 collinear starts. The list's distances and energies, per V or Mn atom, are from rougher runs with fewer k-points, on the structure relaxed from parallel spins. Some spins of a parallel start turned over by themselves, so there is no relaxed parallel state to compare with. The list leaves out further states, from +108 up."]}}